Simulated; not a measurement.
{"material": "perovskite CaHfO₃, stress-free", "wanted": "its energy against competing phases", "series": ["perovskite AHfO₃, stress-free: A changes", "perovskite CaMO₃, stress-free: M changes"], "method": "Plane-wave PAW DFT in VASP 6.6.1 (a patched build, r10), at 0 K and without spin, in a neutral periodic cell, Ca₄Hf₄O₁₂. It has a cutoff of 600 eV, mostly the GW potentials, a correction for Pulay stress, and 16 k-points, moved a quarter of a step off Γ. The learned potential PET-MAD searched for distortions from 34 shaken starts, and PBEsol relaxed its lowest minimum. Each functional relaxed the atoms and the lattice itself, and went on downhill wherever a vibration at Γ was unstable, alone or with a strain, whose stiffness was taken from the learned potential. So only distortions with this cell's period were tried. Each other phase has its own search and relaxations, in a cell and on a k-mesh of its own. The ilmenite-type, 4H hexagonal and defect-pyrochlore cells had no test of their vibrations in DFT. HSE06's energies are for the r²SCAN+rVV10 structures, as PBEsol's on a fine k-mesh plus the hybrid's change from it on a coarse one.", "definitions": "A formula unit is that of the undoped host, CaHfO₃, with its share of any added or missing atoms. Energies have no zero-point or thermal part, and no surfaces. A cell's framework is the bonds of the cations on Hf's sites, up to 1.3 times each one's mean length. The cell counts as its phase while it keeps most of the ideal framework's bonds, gains few others, and keeps roughly its shape, so it may be tilted, distorted, or rebuilt around a dopant. Coordinations are Hoppe's effective ones.", "known_errors": ["These energies have no check against measurements for such oxides.", "In four cases, finer k-meshes moved these energies by up to 1.5 meV per formula unit (6% of that difference), and HSE06's by up to 4 meV (1% of that one).", "The learned potential slightly favours polar forms. Of the first 135 cells that were searched again from another seed, two ended lower, by 1 and 4 meV per formula unit. "], "doubts": ["Some of these results are doubtful; see the notes after them."], "the ilmenite-type phase's energy over the perovskite one's, in meV per formula unit": {"r²SCAN+rVV10": 200.4, "PBEsol": 128.2, "LDA": 164.9, "HSE06": 96.7, "methods_agree_on_the_sign": "yes"}, "the 4H hexagonal phase's energy over the perovskite one's, in meV per formula unit": {"r²SCAN+rVV10": 635.7, "PBEsol": 528.0, "LDA": 605.1, "HSE06": 500.2, "methods_agree_on_the_sign": "yes"}, "the defect-pyrochlore phase's energy over the perovskite one's, in meV per formula unit": {"r²SCAN+rVV10": 1177.6, "PBEsol": 1077.5, "LDA": 1092.4, "HSE06": 1170.9, "methods_agree_on_the_sign": "yes"}, "each_phase_in_r²SCAN+rVV10": {"perovskite": {"space_group": "Pnma", "a_b_c_A": [3.98, 3.98, 3.971], "volume_per_formula_unit_A3": 62.87, "mean_bond_A_and_coordination": {"Ca": [2.443, 6.4], "Hf": [2.079, 6.0]}, "framework's_bonds": {"ideal": 24, "lost": 0, "new": 0}, "largest_shift_from_an_ideal_site_A": 0.62, "HSE06_gap_eV": 6.17}, "ilmenite-type": {"space_group": "R-3", "a_b_c_A": [5.528, 5.528, 15.132], "volume_per_formula_unit_A3": 66.74, "mean_bond_A_and_coordination": {"Ca": [2.354, 5.9], "Hf": [2.087, 5.8]}, "framework's_bonds": {"ideal": 12, "lost": 0, "new": 0}, "largest_shift_from_an_ideal_site_A": 0.06, "HSE06_gap_eV": 6.72}, "4H hexagonal": {"space_group": "P31c", "a_b_c_A": [5.635, 5.635, 10.011], "volume_per_formula_unit_A3": 68.83, "mean_bond_A_and_coordination": {"Ca": [2.364, 5.3], "Hf": [2.084, 5.9]}, "framework's_bonds": {"ideal": 24, "lost": 0, "new": 0}, "largest_shift_from_an_ideal_site_A": 1.23, "HSE06_gap_eV": 6.0}, "defect-pyrochlore": {"space_group": "P1", "a_b_c_A": [9.411, 9.615, 11.341], "volume_per_formula_unit_A3": 63.79, "mean_bond_A_and_coordination": {"Ca": [2.414, 6.1], "Hf": [2.093, 5.9]}, "framework's_bonds": {"ideal": 24, "lost": 2, "new": 2}, "largest_shift_from_an_ideal_site_A": 1.8, "HSE06_gap_eV": 4.78}}, "notes_on_the_results": {"doubts": ["From some starts the learned potential relaxed the defect-pyrochlore cell into another structure, which it put about 300 meV per formula unit lower, so that cell is probably only metastable.", "The defect-pyrochlore cell is partly rebuilt, since its framework has 2 bonds that the ideal phase lacks."]}, "run_times": ["a search with the learned potential PET-MAD, 4 runs (10 to 20 atoms): 25 to 227 s each on 16 vCPUs (Intel Xeon).", "PBEsol permittivity and Born charges by perturbation theory in Quantum ESPRESSO (20 atoms): 1,523 s on 16 vCPUs (AMD EPYC).", "PBEsol forces on displaced atoms in Quantum ESPRESSO, 3 runs (20 atoms): 344 to 410 s each on 16 vCPUs (AMD EPYC).", "a relaxation with the learned potential PET-MAD (20 atoms): 33 s on 8 vCPUs (Intel Xeon)."]}